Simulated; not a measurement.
{"formula": "PaNbO5", "space_group": "P222_1", "property": "Bader charges", "method": {"name": "r²SCAN, with Bader's analysis of the density", "program": "our DFT code", "known_error": "In our tests on over 100 crystals, our DFT code's and VASP's mean charges of an element differed by 0.01 e in the median, and by about 0.3 e at most, in perchlorates, where our DFT code's match a calculation with all the electrons."}, "notes": ["Sites are numbered by element in the order of the structure's list, and are given only where an element's atoms differ by 0.05 e or more.", "A Bader charge is not an oxidation state: in a salt it's usually smaller, and in an alloy it also counts how the atoms share the space.", "Our own script averages the atoms' charges, and gives any maximum of the density on a bond between two like atoms of a non-metal or metalloid to those atoms.", "The values leave out spin–orbit coupling.", "The remaining notes are on the crystal's structure and ground state.", "Few compounds of Pa have been made, so a missing competing phase is likelier than usual.", "Where empty 5f levels set the gap, that in r²SCAN can be far narrower than a hybrid functional's, and we haven't tested it against measurement."], "structure": {"cell": {"a": 4.145, "b": 6.474, "c": 7.512}, "sites": [["Pa", "2c", 0, 0.4509, 0.25], ["Nb", "2a", 0.9155, 0, 0], ["O", "2a", 0.4907, 0, 0], ["O", "2c", 0, 0.0848, 0.25], ["O", "2d", 0.5, 0.4471, 0.25], ["O", "4e", 0.0106, 0.3025, 0.542]], "relaxed_in": "r²SCAN", "starting_structure": "a guess, made by putting other elements into another crystal's structure, and relaxing or resizing it with learned potentials"}, "values": {"mean_charges_e": {"Pa": 3.05, "Nb": 2.85, "O": -1.18}, "charges_of_unlike_sites_e": {"O1": -1.06, "O2": -1.24, "O3": -1.14, "O4": -1.23}, "mean_basin_volumes_Å3": {"Pa": 15.4, "Nb": 9.5, "O": 15.2}}, "ground_state": {"method": "r²SCAN", "program": "our DFT code", "energy_above_hull_meV_per_atom": 0, "magnetic_order": "none"}, "run_times": {"this_property": ["Our DFT code, r²SCAN single point with Bader charges (14 atoms, 200 k-points): 71 s on 4 vCPUs (Intel Xeon)."]}}